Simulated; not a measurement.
{"formula": "Ta4Ni3S16", "space_group": "C2/m", "property": "plasma frequency and Fermi velocity", "method": {"name": "r²SCAN+rVV10", "program": "The DFT code and BoltzTraP2 26.3.1", "known_error": "In our tests on 28 metals, its plasma frequencies missed the measured ones by 13% in the median and were mostly too high, most of all in the magnets Fe and FeSn, at 1.7 and 2.6 times the measured."}, "notes": ["BoltzTraP2 interpolated the bands from 8236 irreducible k-points. The sums over the Fermi surface are at 300 K, without spin–orbit coupling. The plasma frequency is Drude's, unscreened. All electrons are taken to have one mean free path λ, which isn't calculated. Correlations that make electrons heavier are left out."], "caution": "Some of these results are doubtful; see the notes after them.", "values": {"plasma_frequency_eV": 0.98, "rms_fermi_velocity_1e5_m_per_s": 2.11, "resistivity_times_mean_free_path_1e-16_ohm_m2": 128, "lowest_plasma_frequency_eV": 0.31, "highest_plasma_frequency_eV": 1.54, "resistivity_times_mean_free_path_along_best_axis_1e-16_ohm_m2": 59.6, "resistivity_times_mean_free_path_along_worst_axis_1e-16_ohm_m2": 620}, "structure": {"cell": {"a": 19.066, "b": 3.355, "c": 15.29, "beta": 118.48}, "sites": [["Ni", "2a", 0, 0, 0], ["Ni", "4i", 0.1631, 0, 0.7079], ["Ta", "4i", 0.2822, 0, 0.4136], ["Ta", "4i", 0.4196, 0, 0.1448], ["S", "4i", 0.0151, 0, 0.2619], ["S", "4i", 0.1129, 0, 0.5363], ["S", "4i", 0.1157, 0, 0.9907], ["S", "4i", 0.1831, 0, 0.8678], ["S", "4i", 0.2403, 0, 0.2451], ["S", "4i", 0.3163, 0, 0.6019], ["S", "4i", 0.4256, 0, 0.3131], ["S", "4i", 0.4592, 0, 0.8876]], "relaxed_in": "r²SCAN+rVV10", "starting_structure": "a guess, made by putting other elements into a known structure and scaling its cell"}, "ground_state": {"method": "r²SCAN+rVV10", "program": "dft", "energy_above_hull_meV_per_atom": 61, "magnetic_order": "none"}, "notes_on_the_results": {"notes": ["The plasma frequency is 1.54 eV along b, 0.64 at 8° from [10−1] and 0.31 at 7° from [101], with a root mean square of 0.98. On their own k-mesh, these sums have 0.15 states per eV and atom at the Fermi level.", "The resistivity times λ is 59.6 × 10⁻¹⁶ Ω m² along b, 196 at 8° from [10−1] and 620 at 6° from [101], with a harmonic mean of 128.", "In this method it has few carriers, whose number rests on a slight overlap of the bands, so these figures are only rough.", "The remaining notes are on the crystal's structure and ground state.", "The ground state's bands, in r²SCAN+rVV10, touch or overlap only slightly, and that functional can close a real gap."]}, "run_times": {"this_property": ["r²SCAN+rVV10 single point with band energies, 25 runs (23 atoms, 135 k-points): from 19 s (bands at 64 k-points) to 72 s (bands at 750 k-points) on 16 vCPUs (AMD EPYC), summing to 22 min.", "BoltzTraP2, band interpolation and Boltzmann transport, 5 runs (23 atoms, 6 bands): from 2 s (64 irreducible k-points) to 59 s (2,999 irreducible k-points) on 4 vCPUs (AMD EPYC), summing to 74 s.", "BoltzTraP2, band interpolation and Boltzmann transport (23 atoms, 6 bands, 8,236 irreducible k-points): 3.0 min on 32 vCPUs (AMD EPYC).", "Together these used 7.5 vCPU-hours."]}}